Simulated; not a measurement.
{"formula": "ZnTa2(P2O7)3", "space_group": "P2_1/c", "property": "pair of antisites", "of": {"defect": "Ta and Zn on each other's sites", "charge": 0}, "method": {"name": "r²SCAN supercell, relaxed in a fixed cell", "program": "dft", "known_error": "It wasn't checked against measurement; in our tests larger cells changed it by up to 0.52 eV, and may change it by more where the two atoms aren't neighbours or leave their sites."}, "notes": ["Two nearby atoms of unlike elements, from among Ta and Zn, were exchanged in a supercell of 120 atoms that repeats every 10.3 Å, and all atoms were relaxed in the fixed cell.", "Only the neutral defect was calculated, though in a crystal with a gap a charged one may cost less.", "The values leave out spin–orbit coupling.", "The remaining notes are on the crystal's structure and ground state.", "In a wide-gap oxide of Ti, V, Nb, Ta, Mo or W, the gap in r²SCAN is typically 0 to 15% below the measured edge of absorption, by our tests.", "With spin–orbit coupling a gap in r²SCAN is usually too narrow, so it needn't be nearer the real one than the gap without."], "caution": "The crystal's structure or ground state is in some doubt; see the notes after the results.", "values": {"energy_to_exchange_two_nearby_atoms_eV": 1.5}, "structure": {"cell": {"a": 6.539, "b": 7.908, "c": 16.585, "beta": 112.21}, "sites": [["Zn", "2a", 0, 0, 0], ["Ta", "4e", 0.2946, 0.0231, 0.3332], ["P", "4e", 0.1809, 0.6031, 0.3383], ["P", "4e", 0.206, 0.1168, 0.5194], ["P", "4e", 0.446, 0.6077, 0.6646], ["O", "2c", 0, 0, 0.5], ["O", "4e", -0.0074, 0.0775, 0.2553], ["O", "4e", 0.1392, 0.4996, 0.404], ["O", "4e", 0.1697, 0.2155, 0.05], ["O", "4e", 0.2035, 0.7049, 0.8558], ["O", "4e", 0.2421, 0.1146, 0.4327], ["O", "4e", 0.2729, 0.6354, 0.5779], ["O", "4e", 0.3576, 0.576, 0.737], ["O", "4e", 0.3874, 0.245, 0.3059], ["O", "4e", 0.399, 0.022, 0.5878], ["O", "4e", 0.4092, 0.5573, 0.3297]], "relaxed_in": "r²SCAN", "starting_structure": "a guess, made by putting other elements into another crystal's structure, and relaxing or resizing it with learned potentials"}, "ground_state": {"method": "r²SCAN", "program": "dft", "energy_above_hull_meV_per_atom": 0, "magnetic_order": "none"}, "notes_on_the_results": {"notes": ["The cheapest pair is Ta–Zn (5.44 Å), whose exchange takes 1.50 eV.", "The mean distance to the atoms that were nearest to each site goes from 1.96 to 2.08 Å with Zn on Ta's site (6 O, which end at 1.99 to 2.26 Å) and from 2.07 to 1.96 Å with Ta on Zn's site (6 O). The distances that shorten by 0.4 Å or more, to under 3.6 Å, are 1 O–O from 3.54 to 3.04 Å, 1 O–O from 3.64 to 3.16 Å, 1 O–O from 3.74 to 3.29 Å and 2 O–O from 4.06 to 3.54 Å.", "The crystal's gap in r²SCAN is 3.87 eV, and the swap leaves 10.0 electrons in it, about 0.6 eV above the valence band (from 0.4 to 0.8 eV in this cell). Its empty levels lie down to about 0.3 eV under the conduction band, and further filled levels lie up to about 0.3 eV above the valence band.", "A learned potential (PET-OMat) finds the crystal itself ready to distort, which may be its own error, so DFT started from the undistorted crystal. Other minima weren't looked for, and one may be lower. Also relaxed: Ta–Zn (5.12 Å), at the same energy; Ta–Zn (5.70 Å), 0.04 eV higher; another Ta–Zn (5.70 Å), 0.04 eV higher.", "The remaining notes are on the crystal's structure and ground state.", "The ground state's band edges weren't searched for again with spin–orbit coupling, so its gap with that may be too wide."]}, "run_times": {"this_property": ["The learned potential PET-OMat, relaxations of a supercell with an antisite pair (120 atoms, 4 defect positions): 3.0 min on 16 vCPUs (Intel Xeon).", "r²SCAN relaxation in a fixed cell, 4 runs (120 atoms, 4 k-points): from 53 s (10 steps) to 91 s (13 steps) on 16 vCPUs, summing to 4.6 min.", "r²SCAN single point, 11 runs: from 13 s (60 atoms, 32 k-points) to 75 s (120 atoms, 16 k-points) on 16 vCPUs (AMD EPYC), summing to 7.8 min.", "Together these used 4.1 vCPU-hours.", "Its runs, timed or not, include those on the perfect crystal."]}}